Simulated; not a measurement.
{"formula": "SrNiPN", "space_group": "P4/nmm", "property": "orbital make-up of the electronic states", "method": {"name": "r²SCAN, with Löwdin's projections of the states", "program": "our DFT code", "known_error": "In our tests on 61 crystals, our DFT code and VASP agreed within 0.05 eV on a centre and 1 point on a share nine times in ten, but another choice of orbitals often changes a share by 10 to 60% of itself, and typically moves a centre by 0.1 eV, or by 0.3 for an early metal's d and 0.7 for a metal's p."}, "notes": ["Our DFT code projects the states on free atoms' orbitals, made orthogonal by Löwdin's method, and our own script averages over energy, so counts and shares are approximate.", "A shell's centre is the mean energy of the middle 80% of its filled states, over all its element's atoms, and its marks are the means around their 10% and 90% points. Its count includes its share of the bonds, so a formally empty shell has one too.", "What a shell has below the lowest energy that is counted, as in the 2s bands of N, O and F, is left out, so its count can be short.", "Energies are from the Fermi level, and states are counted down to −12 eV. A shell may have gaps between its marks, so its centre is a mean and needn't be a level. Weight in a distant band can pull a mark far out, and the centre too.", "Densities of states are of both spins, and are converged to about 5%, except beside narrow peaks and in dips. Those at the Fermi level are averaged over about 0.1 eV, so beside a steep edge they take in its tail.", "The rest of the states lies in shells that aren't named, such as most elements' outer s, or in no orbital, as between the atoms. Most metals' empty p shells aren't projected on, so their neighbours' counts and shares take in part of that weight.", "The empty d shell of Sr is projected on for the shares, and not for the counts.", "The d shell of Sr is wide enough to take in part of the neighbours' states, so its weight at the Fermi level can be too high."], "structure": {"origin_choice": 2, "cell": {"a": 3.79, "c": 8.279}, "sites": [["Sr", "2c", 0.25, 0.25, 0.3411], ["Ni", "2a", 0.75, 0.25, 0], ["P", "2c", 0.25, 0.25, 0.8518], ["N", "2c", 0.25, 0.25, 0.6531]], "relaxed_in": "r²SCAN", "starting_structure": "a guess, made by putting other elements into another crystal's structure, and relaxing or resizing it with learned potentials"}, "values": {"filled_shells": {"Ni 3d": {"electrons_per_atom": 8.9, "centre_eV": -2.56, "lower_mark_eV": -4.5, "upper_mark_eV": -1.2}, "P 3p": {"electrons_per_atom": 3.3, "centre_eV": -5.19, "lower_mark_eV": -8.3, "upper_mark_eV": -1.8}, "N 2p": {"electrons_per_atom": 4.4, "centre_eV": -3.51, "lower_mark_eV": -5.7, "upper_mark_eV": -1.4}}, "states_at_the_fermi_level_per_eV_per_atom": 0.39, "mean_states_per_eV_per_atom_in_ranges_from_the_fermi_level": {"−1.5 to 0 eV": 0.35, "−0.3 to 0 eV": 0.5, "0 to 0.3 eV": 0.34, "0 to 1.5 eV": 0.24}, "shares_at_the_fermi_level_percent": {"Ni 3d": 45, "P 3p": 21, "N 2p": 17, "Sr 4d": 9, "the rest": 10}, "states_at_the_fermi_level_per_eV_per_atom_of_its_element": {"Sr 4d": 0.13, "Ni 3d": 0.7, "P 3p": 0.32, "N 2p": 0.26}}, "ground_state": {"method": "r²SCAN", "program": "our DFT code", "energy_above_hull_meV_per_atom": 0, "magnetic_order": "none"}, "notes_on_the_results": {"notes": ["Within 1.5 eV of the Fermi level the density of states, per eV and atom and averaged over about 0.1 eV, is highest (0.53) at −0.20 eV. It stays above half of that from −1.23 to +0.42 eV. Within 1.5 eV of the Fermi level it is lowest (0.075) at −1.40 eV."]}, "run_times": {"this_property": ["Our DFT code, r²SCAN single point with density of states, 2 runs (8 atoms, 405 k-points, 2,312-point k-mesh for the density of states): 32 to 37 s each on 4 vCPUs (AMD EPYC).", "Of these, the runs added for the analysis of the shells (methods run: r²SCAN) used 2.1 vCPU-minutes.", "Of these, the runs added for the analysis of the Fermi level (methods run: r²SCAN) used 2.5 vCPU-minutes.", "A calculation may also rest on runs that weren't added for it."]}}